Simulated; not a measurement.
{"material": "amorphous Si₅₃La₄₇ oxynitride with 5% N", "family": "silicate, aluminate and oxynitride glasses", "design": {"Al": 0, "Mg": 0, "Sr": 0, "La": 47, "Y": 0, "Sc": 0, "Ta": 0, "Ti": 0, "nitrogen": 5}, "nominal_atomic_percent": {"Si": 19.47, "La": 17.27, "O": 60.1, "N": 3.16}, "method": "One small cell of this glass, which a learned potential quenched from the melt. r²SCAN in the DFT code relaxed the atoms without spin, in a cell whose volume the potential had set, and HSE06 was run on the result. A gap lies between a cell's highest filled and lowest empty levels at Γ, so tail and defect states count. The formation energy is from the elements' crystals and O₂ and N₂ molecules, with no correction. The quench is many orders of magnitude faster than any real melt's, and the glass has no hydrogen or pores, so a deposited film may be denser or lighter. This composition may crystallise, unmix or lose nitrogen when it is really melted.", "check_against_measurements": "None of these values has been checked against measurements.", "atoms_in_the_cell": {"La": 15, "N": 3, "O": 50, "Si": 16}, "shows_crystalline_order": false, "formation_energy_ev_per_atom": -3.23, "r2scan_gap_ev": 4.179, "hse06_gap_ev": 5.289, "relaxation": {"converged": true, "steps": 11, "energy_change_ev": -0.132, "largest_force_left_ev_per_angstrom": 0.053}, "structure_from_the_learned_potential": {"cubic_cell_side_angstrom": 10.736, "positions_angstrom": {"La": [[6.111, 3.53, 7.555], [7.4, 9.054, 4.563], [5.769, 1.903, 3.152], [10.359, 2.927, 8.249], [0.693, 8.117, 1.924], [6.287, 5.612, 3.767], [9.887, 9.269, 9.094], [0.112, 6.509, 6.525], [2.727, 3.483, 4.817], [2.532, 0.842, 9.507], [5.045, 8.658, 1.812], [5.823, 9.86, 8.783], [0.391, 10.624, 5.951], [3.296, 4.693, 0.83], [9.31, 3.627, 1.328]], "N": [[3.301, 9.927, 5.073], [5.7, 4.276, 10.146], [7.813, 6.269, 0.087]], "O": [[7.466, 7.666, 2.491], [9.127, 10.704, 4.418], [3.839, 3.813, 7.05], [2.982, 5.817, 8.446], [5.12, 1.769, 9.213], [9.318, 4.649, 3.843], [1.297, 4.325, 7.177], [6.77, 8.766, 0.202], [5.468, 6.307, 7.42], [4.554, 2.441, 1.064], [7.031, 1.935, 0.209], [0.161, 5.66, 1.967], [1.115, 5.154, 4.522], [7.698, 5.619, 8.185], [10.494, 8.74, 6.883], [5.293, 6.107, 1.383], [0.882, 9.799, 3.761], [9.55, 4.49, 9.833], [1.473, 0.931, 0.795], [10.686, 1.716, 2.864], [3.369, 7.467, 6.328], [9.888, 6.874, 8.858], [7.23, 3.772, 5.268], [7.418, 8.247, 8.027], [4.813, 1.571, 5.447], [4.919, 7.71, 4.161], [2.868, 9.178, 2.433], [5.572, 9.098, 6.256], [2.556, 1.053, 3.227], [2.794, 7.262, 0.47], [7.465, 6.827, 5.727], [10.366, 7.174, 4.048], [7.982, 10.721, 9.319], [3.815, 0.057, 7.593], [9.577, 2.35, 5.165], [7.11, 4.361, 1.824], [9.421, 8.431, 0.73], [9.483, 4.545, 6.519], [6.069, 10.318, 3.184], [1.538, 9.098, 9.75], [3.981, 8.033, 8.849], [0.379, 0.696, 8.207], [2.386, 3.413, 9.431], [3.941, 9.725, 10.563], [8.145, 2.036, 2.946], [9.561, 1.866, 10.453], [4.569, 4.087, 3.632], [1.872, 3.304, 2.122], [2.238, 1.454, 6.011], [7.976, 2.407, 8.422]], "Si": [[9.345, 1.42, 3.786], [2.647, 4.245, 8.055], [4.298, 8.553, 5.419], [8.137, 1.506, 9.791], [1.467, 1.746, 2.154], [8.849, 3.847, 5.237], [6.465, 5.254, 0.583], [3.659, 0.607, 6.075], [10.651, 5.654, 3.567], [2.447, 10.166, 3.613], [5.559, 2.618, 10.533], [3.972, 6.874, 7.725], [2.968, 8.462, 10.128], [7.062, 6.875, 7.297], [8.778, 5.86, 9.443], [7.904, 7.821, 0.896]]}}, "structure_relaxed_by_dft": {"cubic_cell_side_angstrom": 10.736, "positions_angstrom": {"La": [[6.101, 3.558, 7.595], [7.455, 9.015, 4.512], [5.796, 1.862, 3.158], [10.305, 2.9, 8.23], [0.687, 8.141, 1.899], [6.288, 5.599, 3.747], [9.902, 9.258, 9.106], [0.254, 6.479, 6.595], [2.698, 3.467, 4.818], [2.552, 0.867, 9.512], [5.058, 8.637, 1.801], [5.824, 9.83, 8.753], [0.445, 10.581, 5.959], [3.392, 4.632, 0.964], [9.351, 3.609, 1.345]], "N": [[3.352, 9.935, 5.002], [5.708, 4.232, 10.174], [7.808, 6.285, 0.062]], "O": [[7.458, 7.659, 2.462], [9.142, 10.73, 4.506], [3.846, 3.813, 7.073], [2.843, 5.864, 8.286], [5.104, 1.756, 9.206], [9.268, 4.7, 3.85], [1.293, 4.182, 7.172], [6.748, 8.766, 0.18], [5.424, 6.352, 7.473], [4.536, 2.391, 1.059], [7.0, 1.871, 0.239], [0.125, 5.725, 2.018], [1.076, 5.157, 4.543], [7.663, 5.599, 8.176], [10.663, 8.698, 6.957], [5.337, 6.103, 1.374], [0.9, 9.787, 3.725], [9.492, 4.463, 9.835], [1.432, 1.048, 0.775], [10.72, 1.704, 2.949], [3.384, 7.504, 6.266], [9.891, 6.844, 8.848], [7.22, 3.781, 5.277], [7.447, 8.229, 8.02], [4.795, 1.603, 5.387], [4.95, 7.707, 4.122], [2.87, 9.197, 2.356], [5.611, 9.101, 6.227], [2.586, 1.043, 3.193], [2.848, 7.242, 0.477], [7.383, 6.795, 5.721], [10.323, 7.204, 4.148], [7.983, 10.7, 9.297], [3.835, 0.081, 7.548], [9.578, 2.409, 5.202], [7.146, 4.346, 1.802], [9.402, 8.452, 0.714], [9.484, 4.602, 6.531], [6.093, 10.311, 3.194], [1.498, 9.092, 9.898], [3.888, 8.053, 8.814], [0.384, 0.683, 8.202], [2.442, 3.471, 9.466], [3.957, 9.735, 10.527], [8.18, 2.036, 2.966], [9.535, 1.862, 10.452], [4.496, 4.144, 3.524], [1.853, 3.327, 2.218], [2.243, 1.436, 5.964], [7.921, 2.382, 8.446]], "Si": [[9.361, 1.443, 3.85], [2.638, 4.238, 8.055], [4.347, 8.568, 5.371], [8.109, 1.477, 9.813], [1.475, 1.759, 2.179], [8.838, 3.904, 5.256], [6.496, 5.243, 0.566], [3.673, 0.613, 6.033], [10.607, 5.707, 3.616], [2.462, 10.16, 3.557], [5.553, 2.566, 10.54], [3.915, 6.91, 7.682], [2.96, 8.465, 10.159], [7.032, 6.868, 7.295], [8.762, 5.847, 9.422], [7.894, 7.836, 0.868]]}}, "run_times": ["a learned potential's quench at 7 K/ps in LAMMPS, 4 melts to a run, 4 runs (400 to 403 atoms): 3,907 to 4,088 s each on 4 vCPUs (AMD EPYC).", "a learned potential's quench of 6 small cells in LAMMPS (79 atoms): 261 s on 4 vCPUs (AMD EPYC).", "r²SCAN relaxation, 6 runs (79 to 84 atoms): 38 to 123 s each on 16 vCPUs (AMD EPYC, Intel Xeon).", "r²SCAN single point, 6 runs (79 to 84 atoms): 5 to 15 s each on 16 vCPUs (AMD EPYC, Intel Xeon).", "HSE06 single point, 6 runs (79 to 84 atoms): 15 to 47 s each on 16 vCPUs (AMD EPYC, Intel Xeon)."]}